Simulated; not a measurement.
{"series": "Adsorption of the hydrogen halides on InP(100)-(2×2), ending in P dimers with one H each", "what_changes": "the halogen", "about": "These values are gathered from the members' own records, and the series may have further members that aren't given here. A pair of members is compared in the methods that have both. The methods disagree on it if two put it in opposite orders, each by more than any stated margin, and it's otherwise too close to tell if one is within that margin. Signs are counted likewise. A percentage is null where the mean size is within the margin. Agreement between methods doesn't show that they're right.", "quantities": [{"quantity": "adsorption energy, in eV", "methods_and_checks": ["Plane-wave PAW DFT, with one adsorbate in a periodic slab's cell. A learned potential proposed the poses, r²SCAN+rVV10 relaxed the best, and the other functionals took its lowest structure, which they relaxed again on metals and left as it was elsewhere, so another form may be lower in them. Each value is for the lowest structure found in which the adsorbate stays whole, counted from the clean slab and the free adsorbate, and is negative for binding. A member that reacted in every start, or in effect in its lowest structure, is missing. Reactions weren't searched for and no barrier was calculated, so a member with no remark on a lower product may be only metastable too. Members can also differ in their cell, as each one's coverage shows, and unlike surfaces in their slab's thickness and in how fully they're ended."], "members": [{"member": "HF", "note": "0.7 per nm²; no bond to the surface; its class is unchecked against measurements", "r²SCAN+rVV10": -0.38, "rev-vdW-DF2": -0.32, "RPBE-D3": -0.3, "HSE06-D3": -0.34, "ωB97M-V": -0.34}, {"member": "HCl", "note": "0.7 per nm²; no bond to the surface; its class is unchecked against measurements", "r²SCAN+rVV10": -0.41, "rev-vdW-DF2": -0.37, "RPBE-D3": -0.37, "HSE06-D3": -0.44, "ωB97M-V": -0.36}, {"member": "HBr", "note": "0.7 per nm²; H partly bonded to the surface's P at 1.96 Å; the search also met a lower product of a reaction, at -1.29 eV in r²SCAN+rVV10; its class is unchecked against measurements", "r²SCAN+rVV10": -0.48, "rev-vdW-DF2": -0.42, "RPBE-D3": -0.44, "HSE06-D3": -0.53, "ωB97M-V": -0.33}], "agreement": {"margin": 0.05, "all methods": {"on_each_member's_sign": {"agree": 3, "disagree": 0}, "on_each_pair's_order": {"agree": 0, "disagree": 0, "too_close_to_tell": 3}}, "rev-vdW-DF2 against r²SCAN+rVV10": {"on_each_member's_sign": {"agree": 3, "disagree": 0}, "on_each_pair's_order": {"agree": 1, "disagree": 0, "too_close_to_tell": 2}, "mean_difference": 0.0533, "mean_absolute_difference_as_percent_of_the_mean_size": 12.6, "mean_absolute_difference_in_changes_between_members_as_percent_of_their_mean_size": 20.0}, "RPBE-D3 against r²SCAN+rVV10": {"on_each_member's_sign": {"agree": 3, "disagree": 0}, "on_each_pair's_order": {"agree": 2, "disagree": 0, "too_close_to_tell": 1}, "mean_difference": 0.0533, "mean_absolute_difference_as_percent_of_the_mean_size": 12.6, "mean_absolute_difference_in_changes_between_members_as_percent_of_their_mean_size": 40.0}, "HSE06-D3 against r²SCAN+rVV10": {"on_each_member's_sign": {"agree": 3, "disagree": 0}, "on_each_pair's_order": {"agree": 2, "disagree": 0, "too_close_to_tell": 1}, "mean_difference": -0.0133, "mean_absolute_difference_as_percent_of_the_mean_size": 9.4, "mean_absolute_difference_in_changes_between_members_as_percent_of_their_mean_size": 90.0}, "ωB97M-V against r²SCAN+rVV10": {"on_each_member's_sign": {"agree": 3, "disagree": 0}, "on_each_pair's_order": {"agree": 0, "disagree": 0, "too_close_to_tell": 3}, "mean_difference": 0.08, "mean_absolute_difference_as_percent_of_the_mean_size": 18.9, "mean_absolute_difference_in_changes_between_members_as_percent_of_their_mean_size": 110.0}}}]}